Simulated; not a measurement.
{"series": "The slip by 1/2[1 -1 0] on (1 1 1), in the shuffle set in zinc-blende AlAs, by normal strain", "what_changes": "the normal strain", "about": "These values are gathered from the members' own records, and the series may have further members that aren't given here. A pair of members is compared in the methods that have both. The methods disagree on it if two put it in opposite orders, each by more than any stated margin, and it's otherwise too close to tell if one is within that margin. Signs are counted likewise. A percentage is null where the mean size is within the margin. Agreement between methods doesn't show that they're right.", "quantities": [{"quantity": "the highest energy on the straight path, in mJ/m²", "methods_and_checks": [{"for": ["−3% of normal strain", "+3% of normal strain"], "about": "r²SCAN relaxed a member in the DFT code, with plane waves and PAW, and any other functional is a single point on that structure, scaled to its own volume but for HSE06 and TASK. The strain lies along the normal, with the plane's lattice held. Every functional's energy is at r²SCAN's constant normal stress, and counts the work done against that, which is most of the strain's effect, so their agreement on it says little. The energy of slip hasn't been checked against measurements. The effect of strain or of carriers hasn't been checked against measurements."}, {"for": ["none"], "about": "r²SCAN relaxed a member in the DFT code, with plane waves and PAW, and any other functional is a single point on that structure, scaled to its own volume but for HSE06 and TASK. The energy of slip hasn't been checked against measurements."}], "members": [{"member": "−3% of normal strain", "r2SCAN": 1255.0, "HSE06": 1226.0, "PBEsol": 1005.0, "LDA": 1044.0}, {"member": "none", "r2SCAN": 1260.0, "HSE06": 1240.0, "PBEsol": 1026.0, "LDA": 1064.0}, {"member": "+3% of normal strain", "r2SCAN": 1252.0, "HSE06": 1242.0, "PBEsol": 1038.0, "LDA": 1076.0}], "agreement": {"margin": 5.0, "all methods": {"on_each_member's_sign": {"agree": 3, "disagree": 0}, "on_each_pair's_order": {"agree": 0, "disagree": 1, "too_close_to_tell": 2}}, "HSE06 against r2SCAN": {"on_each_member's_sign": {"agree": 3, "disagree": 0}, "on_each_pair's_order": {"agree": 0, "disagree": 0, "too_close_to_tell": 3}, "mean_difference": -19.7, "mean_absolute_difference_as_percent_of_the_mean_size": 1.6, "mean_absolute_difference_in_changes_between_members_as_percent_of_their_mean_size": 237.5}, "PBEsol against r2SCAN": {"on_each_member's_sign": {"agree": 3, "disagree": 0}, "on_each_pair's_order": {"agree": 0, "disagree": 1, "too_close_to_tell": 2}, "mean_difference": -233.0, "mean_absolute_difference_as_percent_of_the_mean_size": 18.5, "mean_absolute_difference_in_changes_between_members_as_percent_of_their_mean_size": 450.0}, "LDA against r2SCAN": {"on_each_member's_sign": {"agree": 3, "disagree": 0}, "on_each_pair's_order": {"agree": 0, "disagree": 1, "too_close_to_tell": 2}, "mean_difference": -194.0, "mean_absolute_difference_as_percent_of_the_mean_size": 15.5, "mean_absolute_difference_in_changes_between_members_as_percent_of_their_mean_size": 437.5}}}, {"quantity": "the highest energy on the path that relaxes sideways, in mJ/m²", "methods_and_checks": [{"for": ["−3% of normal strain", "+3% of normal strain"], "about": "r²SCAN relaxed a member in the DFT code, with plane waves and PAW, and any other functional is a single point on that structure, scaled to its own volume but for HSE06 and TASK. The strain lies along the normal, with the plane's lattice held. Every functional's energy is at r²SCAN's constant normal stress, and counts the work done against that, which is most of the strain's effect, so their agreement on it says little. The energy of slip hasn't been checked against measurements. The effect of strain or of carriers hasn't been checked against measurements."}, {"for": ["none"], "about": "r²SCAN relaxed a member in the DFT code, with plane waves and PAW, and any other functional is a single point on that structure, scaled to its own volume but for HSE06 and TASK. The energy of slip hasn't been checked against measurements."}], "members": [{"member": "−3% of normal strain", "r2SCAN": 1098.0, "HSE06": 1065.0, "PBEsol": 841.0, "LDA": 876.0}, {"member": "none", "r2SCAN": 1148.0, "HSE06": 1127.0, "PBEsol": 912.0, "LDA": 946.0}, {"member": "+3% of normal strain", "r2SCAN": 1175.0, "HSE06": 1166.0, "PBEsol": 962.0, "LDA": 995.0}], "agreement": {"margin": 5.0, "all methods": {"on_each_member's_sign": {"agree": 3, "disagree": 0}, "on_each_pair's_order": {"agree": 3, "disagree": 0}}, "HSE06 against r2SCAN": {"on_each_member's_sign": {"agree": 3, "disagree": 0}, "on_each_pair's_order": {"agree": 3, "disagree": 0}, "mean_difference": -21.0, "mean_absolute_difference_as_percent_of_the_mean_size": 1.8, "mean_absolute_difference_in_changes_between_members_as_percent_of_their_mean_size": 31.2}, "PBEsol against r2SCAN": {"on_each_member's_sign": {"agree": 3, "disagree": 0}, "on_each_pair's_order": {"agree": 3, "disagree": 0}, "mean_difference": -235.0, "mean_absolute_difference_as_percent_of_the_mean_size": 20.6, "mean_absolute_difference_in_changes_between_members_as_percent_of_their_mean_size": 57.1}, "LDA against r2SCAN": {"on_each_member's_sign": {"agree": 3, "disagree": 0}, "on_each_pair's_order": {"agree": 3, "disagree": 0}, "mean_difference": -201.0, "mean_absolute_difference_as_percent_of_the_mean_size": 17.7, "mean_absolute_difference_in_changes_between_members_as_percent_of_their_mean_size": 54.5}}}]}